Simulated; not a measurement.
{"series": "Pt at the Σ11 (113)[1-10] symmetric tilt boundary of fcc metals", "what_changes": "the host", "about": "These values are gathered from the members' own records, and the series may have further members that aren't given here. A pair of members is compared in the methods that have both. The methods disagree on it if two put it in opposite orders, each by more than any stated margin, and it's otherwise too close to tell if one is within that margin. Signs are counted likewise. A percentage is null where the mean size is within the margin. Agreement between methods doesn't show that they're right.", "quantities": [{"quantity": "segregation energy, in eV: the guest's lowest form at the boundary less its lowest in the bulk, so negative where it's bound", "methods_and_checks": ["r²SCAN relaxations, from a learned potential's search, with the other methods as single points on those structures, scaled to their own lattices. They're at 0 K, with one guest in a small periodic cell. In our tests on 14 cases in metals, twice the area moved the lowest segregation energy by 0.04 eV on average (6% of the mean size, and at most 0.20 eV), and the change in the work of separation by 0.05 eV on average (5% of the mean size, and at most 0.39 eV). Harder searches on other potentials found a form over 0.05 eV lower, in the bulk or at the boundary, in none of 40 random cases, and on the faces in 1 of 40. This sort missed its lab check, of segregation energies in metals. Differences between guests' enthalpies in one metal were off by 0.43 eV, or 139% of their measured size. The median of three of our higher-energy boundaries stood for a polycrystal. Ours is the lowest site's energy at 0 K, while a measurement is made hot, and averages over many sites."], "members": [{"member": "Cu", "r²SCAN": -0.14, "PBEsol": -0.14, "RPBE": -0.09}, {"member": "Rh", "r²SCAN": -0.11, "PBEsol": -0.11, "RPBE": -0.1}, {"member": "Ir", "r²SCAN": -0.18, "PBEsol": -0.18, "RPBE": -0.17}], "agreement": {"margin": 0.05, "all methods": {"on_each_member's_sign": {"agree": 3, "disagree": 0}, "on_each_pair's_order": {"agree": 1, "disagree": 0, "too_close_to_tell": 2}}, "PBEsol against r²SCAN": {"on_each_member's_sign": {"agree": 3, "disagree": 0}, "on_each_pair's_order": {"agree": 1, "disagree": 0, "too_close_to_tell": 2}, "mean_difference": 0.0, "mean_absolute_difference_as_percent_of_the_mean_size": 0.0, "mean_absolute_difference_in_changes_between_members_as_percent_of_their_mean_size": null}, "RPBE against r²SCAN": {"on_each_member's_sign": {"agree": 3, "disagree": 0}, "on_each_pair's_order": {"agree": 1, "disagree": 0, "too_close_to_tell": 2}, "mean_difference": 0.0233, "mean_absolute_difference_as_percent_of_the_mean_size": 16.3, "mean_absolute_difference_in_changes_between_members_as_percent_of_their_mean_size": null}}}, {"quantity": "change in the ideal work of separation, in eV for each guest, when the boundary is parted into two free faces, with the guest in its lowest form on or just under either face", "methods_and_checks": ["r²SCAN relaxations, from a learned potential's search, with the other methods as single points on those structures, scaled to their own lattices. They're at 0 K, with one guest in a small periodic cell. In our tests on 14 cases in metals, twice the area moved the lowest segregation energy by 0.04 eV on average (6% of the mean size, and at most 0.20 eV), and the change in the work of separation by 0.05 eV on average (5% of the mean size, and at most 0.39 eV). Harder searches on other potentials found a form over 0.05 eV lower, in the bulk or at the boundary, in none of 40 random cases, and on the faces in 1 of 40. This sort passed its lab check, of the sign of a guest's effect on cohesion in metals. Most of those measurements are loose, and the size of the change is unchecked."], "members": [{"member": "Cu", "r²SCAN": 0.07, "PBEsol": 0.09, "RPBE": 0.09}, {"member": "Rh", "r²SCAN": -0.23, "PBEsol": -0.24, "RPBE": -0.24}, {"member": "Ir", "r²SCAN": -0.59, "PBEsol": -0.61, "RPBE": -0.59}], "agreement": {"margin": 0.05, "all methods": {"on_each_member's_sign": {"agree": 3, "disagree": 0}, "on_each_pair's_order": {"agree": 3, "disagree": 0}}, "PBEsol against r²SCAN": {"on_each_member's_sign": {"agree": 3, "disagree": 0}, "on_each_pair's_order": {"agree": 3, "disagree": 0}, "mean_difference": -0.00333, "mean_absolute_difference_as_percent_of_the_mean_size": 5.6, "mean_absolute_difference_in_changes_between_members_as_percent_of_their_mean_size": 6.1}, "RPBE against r²SCAN": {"on_each_member's_sign": {"agree": 3, "disagree": 0}, "on_each_pair's_order": {"agree": 3, "disagree": 0}, "mean_difference": 0.00333, "mean_absolute_difference_as_percent_of_the_mean_size": 3.4, "mean_absolute_difference_in_changes_between_members_as_percent_of_their_mean_size": 4.5}}}]}